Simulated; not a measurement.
{"material": "I4/m CsAgO(101) on Cmcm Ta₃N₅(001)", "family": "junctions of semiconductors and insulators", "design": {"substrate": "Ta3N5", "film": "CsAgO", "fit": 1}, "method": "One abrupt interface between two stoichiometric slabs in vacuum, at 0 K, with the film strained to the substrate. Indices are on the axes of each space group's standard setting. Each crystal was relaxed beforehand in r²SCAN+rVV10 in VASP. The learned potential PET-MAD ranked its faces and endings, and with D3 chose the arrangement, and but for magnetic metals and some other magnets set the film's thinning and inner displacements and each slab's far face, which DFT holds as they are. r²SCAN+rVV10 in our DFT code (PAW, 480 eV, dipole correction) relaxed up to 6 Å on each side of the interface, and the same atoms of each slab alone, for up to three pairs of endings. The values are those of the pair with the highest work of separation less the cost of its two cuts, which is the potential's less what the bare slabs gain in DFT. Band edges are those of the unstrained bulk crystals in HSE06, plus any spin–orbit shift from r²SCAN in VASP, lined up by the atoms' potentials in each slab's middle, and followed to the interface along any field there.", "check_against_measurements": {"summary": "The valence offsets were compared with published measurements on 103 pairs, whatever face was measured, and the conduction offsets on 40, many of them derived from measured gaps. They were 0.91 and 0.93 eV off (root mean square). Half of the valence offsets were within 0.38 eV, but 19 missed by over 1 eV, and the worst by 3.9 eV. Sorted afterwards, those with a face that is said to be made neutral by a partly filled plane, or with a warning of a field, did no better than predicting no change, and those with a gap of over 6 eV were about 1.2 eV off. The work and the dipole are unchecked. About a fifth of the library was added after this comparison: most of its magnets, ordered alloys and semimetals, every crystal of over 24 atoms, and those with Pr, Nd or a noble gas.", "properties": {"valence offset": {"bar": "missed, with a mean error in a change of 0.92 eV, against a bar of 0.35 and 1.76 for predicting no change", "least_change_taken_as_resolved": "0.95 eV"}, "conduction offset": {"bar": "missed, with a mean error in a change of 0.70 eV, against a bar of 0.35 and 1.42 for predicting no change", "least_change_taken_as_resolved": "0.95 eV"}}}, "known_limit": "Our DFT code often warns that a k-mesh, which is shifted off Γ, lacks the crystal's symmetry. For 107 bulk crystals with that warning, the HSE06 gaps were within 0.1 eV of VASP's. Its effect on the slabs is untested.", "warnings": ["Nothing tests how far the two crystals would react in time, or whether this interface could be grown. Other faces, endings or oxygen contents can give very different values."], "caution": "Some of these results are doubtful; see the notes after them.", "substrate": {"formula": "Ta3N5", "space_group": "Cmcm", "lattice_lengths_A": [3.874, 10.24, 10.272], "face": "(001)", "cells_in_the_ending": 1, "outer_planes_before_relaxing": "TaN, N at 0.6 Å, TaN at 2.0 Å", "on_the_relaxed_bare_face": "each element's outermost atom lies at a depth of 0.0 Å for N and 0.2 Å for Ta", "hse06_gap_eV": 2.24, "r2scan_rvv10_gap_without_spin_orbit_coupling_eV": 1.58, "spin_orbit_coupling_included": true, "bare_ionisation_energy_eV": 5.39, "bare_electron_affinity_eV": 3.15}, "film": {"formula": "CsAgO", "space_group": "I4/m", "lattice_lengths_A": [10.12, 10.12, 6.149], "face": "(101)", "cells_in_the_ending": 1, "outer_planes_before_relaxing": "Cs, O at 1.1 Å, CsAg₂ at 1.8 Å, O₂ at 2.6 Å (the cut goes through a plane of Cs₂, and leaves it partly filled, with Cs)", "on_the_relaxed_bare_face": "each element's outermost atom lies at a depth of 0.0 Å for Cs, 1.1 Å for O and 1.7 Å for Ag", "note": "The lattice lengths are the unstrained crystal's, and the bare levels the strained film's.", "hse06_gap_eV": 2.73, "r2scan_rvv10_gap_without_spin_orbit_coupling_eV": 1.8, "spin_orbit_coupling_included": true, "bare_ionisation_energy_eV": 3.46, "bare_electron_affinity_eV": 0.73}, "fit": "1 cell of CsAgO(101) on 3 of Ta₃N₅(001), with [11-1] along [310], in 59.5 Å² and 168 atoms; the film is strained by +1.2% and −1.9% in the plane and +0.7% along its normal", "values": {"valence_offset_eV": -0.43, "conduction_offset_eV": 0.07, "work_of_separation_J_per_m2": 1.04, "shortest_distance_across_A": 1.97, "interface_dipole_eV": -2.36, "alignment": "between types I and II, as the two conduction edges are nearly level"}, "standard_errors": {}, "definitions": {"valence_offset_eV": "The film's valence edge less the substrate's.", "conduction_offset_eV": "The film's conduction edge less the substrate's.", "work_of_separation_J_per_m2": "The energy to part the interface into two relaxed slabs, with the film still strained.", "shortest_distance_across_A": "The shortest distance between an atom of the substrate and one of the film.", "interface_dipole_eV": "How far joining raises the film's levels against the substrate's, from where a common vacuum level puts them."}, "search": ["the learned potential PET-MAD, with D3's dispersion, relaxed 32 placings of 2 pairs of endings, and has a work of separation of 1.02 J/m² for this one", "Ta₃N₅ ends, before relaxing and in one cell of its face, in TaN, N at 0.6 Å, TaN at 2.0 Å", "CsAgO ends, before relaxing and in one cell of its face, in Cs, O at 1.1 Å, CsAg₂ at 1.8 Å, O₂ at 2.6 Å (the cut goes through a plane of Cs₂, and leaves it partly filled, with Cs)"], "other_endings": ["in the same DFT with CsAgO ending in another arrangement of the same planes, which ranks 0.00 J/m² behind: valence offset −0.43 eV, conduction offset +0.06 eV, dipole −2.36 eV and work of separation 1.04 J/m², with a bare ionisation energy of 3.46 eV for CsAgO and O–Ta nearest across (its joined cell's furthest atom, of O, moved 0.75 Å)", "another pair of endings ties with the first, in this ranking or in the potential's alone, so its values could have come first"], "bonding": "shortest distance across 1.97 Å (O–Ta, the film's atom first); contacts within 1.17 times their covalent radii and 0.7 Å of both atoms' shortest: O–Ta 1.7 per nm² at 1.97 Å, Cs–N 10.1 per nm² at 3.06–3.41 Å, Cs–Ta 3.4 per nm² at 3.48–3.66 Å", "structure": {"cell_A": [[5.811, 5.12, 0.0], [-5.811, 5.12, 0.0], [0.0, 0.0, 60.48]], "symbols": "Ta N N Ta N N N Ta Ta N N Ta N N N Ta Ta N N Ta N N N Ta Ta N N Ta N N N Ta Ta N N Ta N N N Ta Ta N N Ta N N N Ta Ta N N Ta N N N Ta Ta N N Ta N N N Ta Ta N N Ta N N N Ta Ta N N Ta N N N Ta Ta N N Ta N N N Ta Ta N N Ta N N N Ta Ta N N Ta N N N Ta Ta N N Ta N N N Ta Ta N N Ta N N N Ta Cs O Cs Ag Ag O O Ag Ag Cs O Cs Cs O Cs Ag Ag O O Ag Ag Cs O Cs Cs O Cs Ag Ag O O Ag Ag Cs O Cs Cs O Cs Ag Ag O O Ag Ag Cs O Cs", "substrate_atoms": 120, "positions_from_the_learned_potential_A": [[1.93, 6.58, 6.93], [-0.0, 7.14, 6.66], [-0.0, 9.94, 7.38], [-0.0, 8.36, 8.49], [1.94, 7.63, 8.6], [0.0, 9.78, 9.99], [-0.0, 7.11, 10.4], [1.94, 6.5, 10.6], [0.0, 8.87, 11.81], [1.94, 8.28, 11.95], [1.94, 5.6, 12.42], [1.94, 7.14, 13.76], [-0.0, 7.81, 13.76], [1.94, 5.6, 15.1], [1.94, 8.28, 15.57], [0.0, 8.87, 15.71], [1.94, 6.49, 16.94], [0.0, 7.08, 17.08], [-0.0, 9.76, 17.55], [-0.0, 8.22, 18.9], [1.94, 7.55, 18.9], [-0.0, 9.76, 20.24], [0.0, 7.08, 20.71], [1.94, 6.49, 20.85], [0.0, 8.87, 22.08], [1.94, 8.28, 22.22], [1.94, 5.6, 22.69], [1.94, 7.14, 24.03], [-0.0, 7.81, 24.03], [1.94, 5.6, 25.38], [1.94, 8.28, 25.84], [0.0, 8.87, 25.98], [1.95, 6.48, 27.2], [-0.0, 7.1, 27.39], [0.03, 9.76, 27.8], [-0.04, 8.24, 29.34], [2.02, 7.6, 29.17], [-0.12, 9.75, 30.48], [0.1, 6.95, 31.03], [2.04, 6.53, 30.8], [-1.94, 6.58, 6.93], [1.93, 2.02, 6.66], [1.94, 4.82, 7.38], [1.94, 3.24, 8.49], [-1.94, 7.63, 8.6], [1.94, 4.66, 9.99], [1.94, 1.99, 10.4], [-1.93, 6.5, 10.6], [1.94, 3.75, 11.81], [-1.94, 8.28, 11.95], [-1.94, 5.6, 12.42], [-1.94, 7.14, 13.76], [1.94, 2.69, 13.76], [-1.94, 5.6, 15.1], [-1.94, 8.28, 15.57], [1.94, 3.75, 15.71], [-1.94, 6.49, 16.94], [1.94, 1.96, 17.08], [1.94, 4.64, 17.55], [1.94, 3.1, 18.9], [-1.94, 7.55, 18.9], [1.94, 4.64, 20.24], [1.94, 1.96, 20.71], [-1.94, 6.49, 20.85], [1.94, 3.75, 22.08], [-1.94, 8.28, 22.22], [-1.94, 5.6, 22.69], [-1.94, 7.14, 24.03], [1.94, 2.69, 24.03], [-1.94, 5.6, 25.38], [-1.94, 8.28, 25.84], [1.94, 3.75, 25.98], [-1.94, 6.57, 27.19], [1.94, 1.99, 27.39], [1.92, 4.65, 27.81], [1.97, 3.17, 29.34], [-1.95, 7.57, 29.28], [2.06, 4.7, 30.5], [1.82, 1.9, 31.05], [-1.97, 6.44, 31.11], [-0.0, 1.46, 6.93], [-1.94, 2.02, 6.66], [-1.94, 4.82, 7.38], [-1.94, 3.24, 8.49], [-0.0, 2.51, 8.6], [-1.94, 4.66, 9.99], [-1.94, 1.99, 10.4], [0.0, 1.38, 10.6], [-1.94, 3.75, 11.81], [-0.0, 3.16, 11.95], [0.0, 0.48, 12.42], [0.0, 2.02, 13.76], [-1.94, 2.69, 13.76], [0.0, 0.48, 15.1], [-0.0, 3.16, 15.57], [-1.94, 3.75, 15.71], [-0.0, 1.37, 16.94], [-1.94, 1.96, 17.08], [-1.94, 4.64, 17.55], [-1.94, 3.1, 18.9], [0.0, 2.43, 18.9], [-1.94, 4.64, 20.24], [-1.94, 1.96, 20.71], [-0.0, 1.37, 20.85], [-1.94, 3.75, 22.08], [-0.0, 3.16, 22.22], [0.0, 0.48, 22.69], [0.0, 2.02, 24.03], [-1.94, 2.69, 24.03], [0.0, 0.48, 25.38], [-0.0, 3.16, 25.84], [-1.94, 3.75, 25.98], [0.0, 1.35, 27.2], [-1.93, 1.99, 27.33], [-1.93, 4.69, 27.81], [-1.92, 3.33, 29.18], [-0.06, 2.48, 29.17], [-1.93, 4.69, 30.55], [-1.9, 1.86, 31.41], [-0.08, 1.32, 30.78], [1.19, 7.82, 53.82], [3.04, 6.38, 52.6], [-2.12, 6.28, 52.09], [-1.56, 2.71, 51.86], [4.25, 4.86, 52.02], [-0.4, 4.18, 51.04], [-0.31, 8.46, 51.36], [0.83, 2.67, 50.37], [-4.95, 4.81, 50.5], [1.37, 6.24, 50.1], [-3.76, 6.28, 49.69], [-1.95, 4.26, 48.47], [-1.9, 8.29, 48.54], [-0.1, 6.29, 47.37], [0.65, 1.18, 46.9], [1.1, 7.76, 46.62], [1.11, 4.83, 46.61], [-3.49, 4.1, 45.86], [2.33, 3.37, 45.84], [-2.27, 2.64, 45.1], [3.55, 4.84, 45.09], [-1.81, 6.29, 44.8], [-1.05, 1.18, 44.33], [0.76, 9.39, 43.21], [0.76, 3.2, 43.2], [-3.24, 6.29, 42.07], [3.33, 6.3, 41.6], [-2.03, 7.76, 41.32], [-2.02, 4.83, 41.32], [-0.81, 9.22, 40.56], [-0.8, 3.37, 40.55], [0.41, 7.76, 39.8], [0.41, 4.84, 39.8], [0.87, 1.17, 39.51], [1.63, 6.3, 39.04], [3.47, 4.28, 37.96], [-2.35, 3.21, 37.92], [-0.51, 1.16, 36.83], [0.21, 6.34, 36.22], [0.75, 2.6, 36.11], [-5.11, 4.82, 36.07], [1.97, 4.04, 35.34], [1.94, 8.5, 35.33], [2.99, 2.64, 34.25], [-3.02, 4.8, 34.14], [3.62, 6.24, 34.39], [-1.94, 6.29, 33.06], [0.16, 4.11, 32.88]], "relaxed_positions_A": [[1.93, 6.58, 6.93], [-0.0, 7.14, 6.66], [-0.0, 9.94, 7.38], [-0.0, 8.36, 8.49], [1.94, 7.63, 8.6], [0.0, 9.78, 9.99], [-0.0, 7.11, 10.4], [1.94, 6.5, 10.6], [0.0, 8.87, 11.81], [1.94, 8.28, 11.95], [1.94, 5.6, 12.42], [1.94, 7.14, 13.76], [0.0, 7.81, 13.76], [1.94, 5.6, 15.1], [1.94, 8.28, 15.57], [0.0, 8.87, 15.71], [1.94, 6.49, 16.94], [0.0, 7.08, 17.08], [0.0, 9.76, 17.55], [0.0, 8.22, 18.9], [1.94, 7.55, 18.9], [0.0, 9.76, 20.24], [0.0, 7.08, 20.71], [1.94, 6.49, 20.85], [0.0, 8.87, 22.08], [1.94, 8.28, 22.22], [1.94, 5.6, 22.69], [1.94, 7.14, 24.03], [0.0, 7.81, 24.03], [1.94, 5.6, 25.38], [1.94, 8.28, 25.84], [0.0, 8.87, 25.98], [1.94, 6.5, 27.18], [-0.0, 7.09, 27.4], [0.02, 9.76, 27.8], [-0.05, 8.29, 29.3], [2.0, 7.63, 29.17], [-0.08, 9.8, 30.47], [0.07, 7.01, 31.04], [2.0, 6.58, 30.81], [-1.94, 6.58, 6.93], [1.93, 2.02, 6.66], [1.94, 4.82, 7.38], [1.94, 3.24, 8.49], [-1.94, 7.63, 8.6], [1.94, 4.66, 9.99], [1.94, 1.99, 10.4], [-1.93, 6.5, 10.6], [1.94, 3.75, 11.81], [-1.94, 8.28, 11.95], [-1.94, 5.6, 12.42], [-1.94, 7.14, 13.76], [1.94, 2.69, 13.76], [-1.94, 5.6, 15.1], [-1.94, 8.28, 15.57], [1.94, 3.75, 15.71], [-1.94, 6.49, 16.94], [1.94, 1.96, 17.08], [1.94, 4.64, 17.55], [1.94, 3.1, 18.9], [-1.94, 7.55, 18.9], [1.94, 4.64, 20.24], [1.94, 1.96, 20.71], [-1.94, 6.49, 20.85], [1.94, 3.75, 22.08], [-1.94, 8.28, 22.22], [-1.94, 5.6, 22.69], [-1.94, 7.14, 24.03], [1.94, 2.69, 24.03], [-1.94, 5.6, 25.38], [-1.94, 8.28, 25.84], [1.94, 3.75, 25.98], [-1.94, 6.55, 27.19], [1.94, 1.98, 27.41], [1.92, 4.65, 27.8], [1.98, 3.21, 29.3], [-1.95, 7.59, 29.27], [2.01, 4.76, 30.48], [1.84, 1.96, 31.06], [-1.96, 6.49, 31.11], [-0.0, 1.46, 6.93], [-1.94, 2.02, 6.66], [-1.94, 4.82, 7.38], [-1.94, 3.24, 8.49], [-0.0, 2.51, 8.6], [-1.94, 4.66, 9.99], [-1.94, 1.99, 10.4], [0.0, 1.38, 10.6], [-1.94, 3.75, 11.81], [0.0, 3.16, 11.95], [0.0, 0.48, 12.42], [0.0, 2.02, 13.76], [-1.94, 2.69, 13.76], [0.0, 0.48, 15.1], [0.0, 3.16, 15.57], [-1.94, 3.75, 15.71], [0.0, 1.37, 16.94], [-1.94, 1.96, 17.08], [-1.94, 4.64, 17.55], [-1.94, 3.1, 18.9], [0.0, 2.43, 18.9], [-1.94, 4.64, 20.24], [-1.94, 1.96, 20.71], [0.0, 1.37, 20.85], [-1.94, 3.75, 22.08], [0.0, 3.16, 22.22], [0.0, 0.48, 22.69], [0.0, 2.02, 24.03], [-1.94, 2.69, 24.03], [0.0, 0.48, 25.38], [0.0, 3.16, 25.84], [-1.94, 3.75, 25.98], [-0.0, 1.37, 27.19], [-1.94, 1.97, 27.35], [-1.93, 4.68, 27.8], [-1.92, 3.34, 29.22], [-0.04, 2.5, 29.16], [-1.92, 4.74, 30.54], [-1.9, 1.93, 31.29], [-0.04, 1.37, 30.78], [1.17, 7.83, 53.75], [3.03, 6.39, 52.54], [-2.14, 6.29, 52.02], [-1.58, 2.72, 51.8], [4.24, 4.87, 51.96], [-0.41, 4.19, 50.97], [-0.32, 8.47, 51.3], [0.82, 2.68, 50.31], [-4.96, 4.82, 50.43], [1.36, 6.25, 50.04], [-3.77, 6.29, 49.63], [-1.96, 4.27, 48.4], [-1.91, 8.3, 48.48], [-0.11, 6.3, 47.3], [0.64, 1.19, 46.83], [1.09, 7.77, 46.55], [1.1, 4.84, 46.54], [-3.5, 4.11, 45.79], [2.32, 3.38, 45.78], [-2.28, 2.65, 45.03], [3.54, 4.85, 45.02], [-1.82, 6.3, 44.74], [-1.06, 1.19, 44.27], [0.75, 9.4, 43.14], [0.75, 3.21, 43.14], [-3.25, 6.3, 42.01], [3.32, 6.31, 41.54], [-2.04, 7.77, 41.26], [-2.04, 4.84, 41.25], [-0.82, 9.23, 40.5], [-0.81, 3.38, 40.49], [0.4, 7.77, 39.74], [0.4, 4.85, 39.73], [0.86, 1.18, 39.45], [1.61, 6.31, 38.98], [3.45, 4.29, 37.89], [-2.35, 3.21, 37.86], [-0.5, 1.16, 36.78], [0.18, 6.37, 36.14], [0.75, 2.61, 36.07], [-5.09, 4.82, 36.02], [1.96, 4.07, 35.31], [1.95, 8.48, 35.28], [2.97, 2.64, 34.23], [-3.02, 4.81, 34.09], [3.64, 6.23, 34.32], [-1.93, 6.3, 33.07], [0.16, 4.16, 32.85]], "largest_force_eV_per_A": 0.057}, "notes_on_the_results": {"warnings": ["CsAgO's bare levels, and so the dipole, are those of its partly filled plane, and may be far from a real surface's. So may the line-up, where the crystals hardly bond."]}, "run_times": ["structure search with the learned potential PET-MAD and D3 (168 atoms): 436 s on 16 vCPUs (AMD EPYC).", "r²SCAN+rVV10 potentials and edges of a bulk crystal in our DFT code, 2 runs (12 to 16 atoms): 6 to 8 s each on 16 vCPUs (AMD EPYC).", "HSE06 band edges of a bulk crystal in our DFT code, 2 runs (12 to 16 atoms): 13 to 19 s each on 16 vCPUs (AMD EPYC).", "r²SCAN+rVV10 relaxation of a slab in our DFT code, 5 runs (48 to 168 atoms): 46 to 479 s each on 16 vCPUs (AMD EPYC).", "r²SCAN+rVV10 single point of a slab in our DFT code, 5 runs (48 to 168 atoms): 51 to 342 s each on 16 vCPUs (AMD EPYC)."]}